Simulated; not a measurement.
{"film": "amorphous In–Ga–Zn oxide (In:Ga:Zn = 3:1:1)", "defect": "an oxygen vacancy", "series": "Oxygen vacancies in amorphous In–Ga–Zn oxide (In:Ga:Zn = 3:1:1), from site to site", "method": "Plane-wave PAW DFT in our DFT code, at the one k-point (¼, ¼, ¼) and at the film's own fixed lattice. r²SCAN found the structures, with the middle of a smooth cutoff at 330 eV in the searches and then at 540 eV. HSE06, DD-PBE0 and HISS are single points at those structures, at 510 eV. DD-PBE0 has 1/ε∞ = 0.26 of exact exchange, by the film's calculated ε∞, and HISS is a double range-separated hybrid. An even number of electrons was relaxed without spin, and then tested for a lower magnetic state in r²SCAN, but in the hybrids only at saddles with a narrow gap. \"HSE06, relaxed\" is no single point, but has each structure converged again in HSE06. At each charge DFT relaxed starting structures about the site, and for a full shell that stayed there a learned potential proposed more. The lowest form at the site was taken, which needn't be the lowest in the cell. Where hops were searched, it then settled, step by step, into any lower minimum that it reaches with its electrons kept, either over less than 0.2 eV or, if that minimum is no hop away, by a way no higher than its lowest hop. Values are for the settled form unless they say otherwise. A vacancy lies at that O site of the perfect film which is left over when all O are matched to those by the least movement, so it can move while trapped electrons stay on some of the same metals. An ionised one often settles at another site, and its main level then includes that move. Annealing, which wasn't done, would let an ionised one find lower sites and the glass close up further about it, and so raise its levels. A hop moves an O or H by over 1.5 Å to another site, or changes what an H is bonded to. It keeps any trapped electrons at every minimum and saddle on its way, and in r²SCAN has a barrier back of at least 0.15 eV. Its barrier is r²SCAN's highest saddle over the start, with no zero-point energy or correction for images. Where it has several, those within 0.1 eV of that one were tested too, and some lower ones, as where its prefactor is large. Its rate adds the waiting time over any of them that lengthens the wait by a quarter or more in some method. An untested one may still be the slowest. A rate is along that one way, and counts no time in any minimum but the start. A hop's end may fall further. A single hop may be undone, so these aren't the activation energies of diffusion. Climbing-image nudged elastic bands (NEBs) ran towards the likeliest neighbouring minima. A saddle was sought at each hump, and any that converged was relaxed down both sides, until saddles, or NEBs with no hump, joined the two ends, or a few rounds had run. The lowest hops found are given, with each sort of end in turn. Rates are from harmonic transition-state theory with quantum modes and no thermal expansion, times Skodje and Truhlar's tunnelling factor for a parabolic barrier. A prefactor is one saddle's rate divided by exp(−barrier/kT), so it includes the zero-point energy, which the barrier leaves out. Every method's rate has r²SCAN's prefactor, in which any other mode within 15 cm⁻¹ of zero counts as 15. The modes are the whole cell's, at the lower cutoff. Structures and charges are r²SCAN's. In, Ga and Zn count as bonded to O within 2.65, 2.35 and 2.5 Å, and to H within 2.45, 2.2 and 2.25. A bond to O is broken or made if it passes that by 0.15 Å on both sides. Coordinates are in Å from the O, the vacant site, the H or the middle of two H.", "film's_making": "The film is modelled by 8 cubic, periodic and stoichiometric cells of 168 atoms, with no surface and no hydrogen of their own. A learned potential cooled each from a melt, at 10 K/ps from 1,900 to 700 K, at no pressure. r²SCAN relaxed the cells to zero pressure, though a cube keeps a shear stress of about 1 GPa, and aged them: it put a vacancy (neutral, and +2) or a proton at each O, or a hydride beside each metal atom, relaxed, undid that and relaxed again, and kept any form that was over 0.04 eV lower with no O–O or metal–metal bond. A wider search can still find lower ones. A sputtered or ALD film isn't made so, and its structure may differ.", "known_errors": "At 34 sites r²SCAN's search was repeated with twice the effort and another seed. Of their 50 lowest barriers, 37 stayed within 0.05 eV. The rest moved by a median of 24%, and three several-fold, mostly as the defect began in another form. At the full cutoff and with opposite finite differences, 12 hops' r²SCAN prefactors moved by 0.08 of a decade (root mean square; 20%), but the harmonic approximation itself wasn't tested. Converged again in cells eight times as large, in r²SCAN at the lower cutoff, 61 barriers moved by 0.10 eV (root mean square; 12% of their mean), and most where the defect rearranges the film widely. Nine more had saddles whose filled level lay over r²SCAN's conduction edge or within 0.3 eV of it, and at least four of those ionised. Even with their electrons kept at the defect, the nine fell by 25% on average (17% in HSE06 at those structures), and two by over 75%. At the same structures, 31 r²SCAN barriers differed in VASP by 0.05 eV (root mean square; 6%). Against the RPA at the same structures, 36 barriers of defects with H were on average 12% lower in r²SCAN, and 7 to 8% in HSE06 and DD-PBE0, while HISS's scattered by 12%. For 24 of bare vacancies, the root mean square difference was 5% in HSE06 and DD-PBE0, 10% in r²SCAN and 14% in HISS. ", "lab_check": "We found no measured barrier or rate that is known to be this defect's, so these values are unchecked. Models of films' anneals and transistors' drift that were built on like calculations have missed their tests against measurements.", "cell": {"atoms": "In42 Ga14 Zn14 O98", "side_Å": 13.01, "film's_density_g/cm³": 6.27}, "site": "cell 4, site 144 (InZn3), an O that was chosen at random, apart from its cell's others", "charges": [{"charge": "+2", "start": {"vacant_O_site_in_the_perfect_film": {"its_metals_(and_how_many_O_each_has)": "Zn at 1.96 Å (4 O), Zn at 2.06 Å (5 O), In at 2.08 Å (5 O), Zn at 2.14 Å (4 O)", "Bader_charge_e": -1.26, "electron's_potential_energy_over_the_mean_at_O_eV": 0.15}}, "search": "10 relaxations at neighbouring places, 19 NEBs and 25 saddles", "hops": [{"hop": "the vacancy moves", "saddles_on_the_way": 1, "film's_change": {"furthest_move": "O by 2.40 Å", "move_over_0.5_Å": "3 O, 1 In and 3 Zn", "bonds_broken": "2 In–O and 1 Zn–O", "bonds_made": "2 In–O and 2 Zn–O"}, "saddle": {"its_unstable_mode_moves_most": "O", "moving_O's_metals": "Zn at 1.83 Å (4 O), Zn at 1.94 Å (4 O), Zn at 1.98 Å (5 O)", "atoms_within_3.5_Å_of_the_moving_O_xyz": "O 0.00 0.00 0.00; Zn -0.13 -0.46 1.76; Zn -0.32 1.90 0.15; Zn 0.62 -1.30 -1.36; O -0.91 -0.58 -2.58; O 0.97 2.31 -1.38; Zn -0.91 1.37 -2.43; O -1.92 2.14 -0.97; O 1.46 -2.75 -0.32; Zn -2.49 -1.12 -1.70; O 1.49 0.36 2.85; O 0.28 -2.24 2.34; O 2.38 -0.63 -2.20; O -0.34 2.76 1.89; In 2.96 0.87 1.46; O -1.37 0.10 3.20", "imaginary_wavenumber_cm⁻¹": 70}, "end": {"metals_about_the_emptied_site": "InZn3"}, "end_over_the_start_eV": {"r²SCAN": -0.54, "DD-PBE0": -0.41, "HISS": -0.25, "HSE06, relaxed": -0.44}, "barrier_eV": {"r²SCAN": 0.26, "HSE06": 0.29, "DD-PBE0": 0.3, "HISS": 0.35, "HSE06, relaxed": 0.28}, "barrier's_range_across_methods": {"eV": 0.09, "percent_of_their_mean": 31}, "zero-point_change_eV": -0.03, "rates": {"100 °C": {"prefactor_THz": 34.0, "log10_of_the_rate_per_second": {"r²SCAN": 10.1, "HSE06": 9.6, "DD-PBE0": 9.5, "HISS": 8.8, "HSE06, relaxed": 9.7}, "range_in_decades": 1.3}, "250 °C": {"prefactor_THz": 32.0, "log10_of_the_rate_per_second": {"r²SCAN": 11.0, "HSE06": 10.7, "DD-PBE0": 10.7, "HISS": 10.1, "HSE06, relaxed": 10.8}, "range_in_decades": 0.9}, "400 °C": {"prefactor_THz": 31.0, "log10_of_the_rate_per_second": {"r²SCAN": 11.6, "HSE06": 11.3, "DD-PBE0": 11.3, "HISS": 10.9, "HSE06, relaxed": 11.4}, "range_in_decades": 0.7}}}, {"hop": "the vacancy moves", "saddles_on_the_way": 1, "film's_change": {"furthest_move": "O by 2.40 Å", "move_over_0.5_Å": "2 O and 3 Zn", "bonds_broken": "1 In–O and 3 Zn–O", "bonds_made": "2 Zn–O"}, "saddle": {"its_unstable_mode_moves_most": "O", "moving_O's_metals": "Zn at 1.89 Å (4 O), Zn at 1.99 Å (4 O), In at 2.00 Å (5 O)", "atoms_within_3.5_Å_of_the_moving_O_xyz": "O 0.00 0.00 0.00; Zn 1.72 -0.73 -0.27; Zn 0.63 1.51 -1.13; In -1.79 -0.20 0.87; O -1.94 2.00 0.48; O 2.36 0.35 -1.68; O 1.14 2.73 0.29; O -1.74 -2.40 -0.15; Zn 1.85 1.63 1.83; O 1.87 -2.37 0.61; O 3.03 0.27 1.11; O -0.35 2.07 -2.66; In -0.01 -3.30 0.88", "imaginary_wavenumber_cm⁻¹": 61}, "end": {"metals_about_the_emptied_site": "In2Zn2"}, "end_over_the_start_eV": {"r²SCAN": 0.59, "HSE06": 0.62, "DD-PBE0": 0.64, "HISS": 0.74, "HSE06, relaxed": 0.6}, "barrier_eV": {"r²SCAN": 0.84, "HSE06": 0.82, "DD-PBE0": 0.83, "HISS": 0.84, "HSE06, relaxed": 0.81}, "barrier's_range_across_methods": {"eV": 0.03, "percent_of_their_mean": 4}, "zero-point_change_eV": 0.01, "rates": {"100 °C": {"prefactor_THz": 8.5, "log10_of_the_rate_per_second": {"r²SCAN": 1.6, "HSE06": 1.9, "DD-PBE0": 1.8, "HISS": 1.6, "HSE06, relaxed": 2.0}, "range_in_decades": 0.4}, "250 °C": {"prefactor_THz": 9.2, "log10_of_the_rate_per_second": {"r²SCAN": 4.9, "HSE06": 5.1, "DD-PBE0": 5.0, "HISS": 4.9, "HSE06, relaxed": 5.2}, "range_in_decades": 0.3}, "400 °C": {"prefactor_THz": 9.5, "log10_of_the_rate_per_second": {"r²SCAN": 6.7, "HSE06": 6.9, "DD-PBE0": 6.8, "HISS": 6.7, "HSE06, relaxed": 6.9}, "range_in_decades": 0.2}}}, {"hop": "the vacancy moves", "saddles_on_the_way": 2, "film's_change": {"furthest_move": "O by 3.12 Å", "move_over_0.5_Å": "3 O, 1 Zn and 2 In", "bonds_broken": "5 In–O", "bonds_made": "5 In–O, 3 Ga–O and 1 Zn–O"}, "saddle": {"its_unstable_mode_moves_most": "O", "moving_O's_metals": "Zn at 1.95 Å (3 O), In at 2.06 Å (5 O), Ga at 2.07 Å (5 O), In at 2.50 Å (6 O)", "atoms_within_3.5_Å_of_the_moving_O_xyz": "O 0.00 0.00 0.00; Zn 1.50 1.23 -0.05; In -1.03 -1.16 -1.36; Ga -1.26 1.35 0.95; O 0.45 2.06 1.33; In 0.40 -2.09 1.32; O -1.60 -2.03 0.51; O 0.69 -0.92 -2.65; O -2.65 1.42 -0.37; O 0.68 -0.48 2.92; O -2.23 0.53 2.30", "imaginary_wavenumber_cm⁻¹": 48}, "end": {"metals_about_the_emptied_site": "In3Zn"}, "end_over_the_start_eV": {"r²SCAN": 0.2, "HSE06": 0.15, "DD-PBE0": 0.16, "HISS": 0.24, "HSE06, relaxed": 0.16}, "barrier_eV": {"r²SCAN": 0.86, "HSE06": 0.89, "DD-PBE0": 0.91, "HISS": 1.03, "HSE06, relaxed": 0.91}, "barrier's_range_across_methods": {"eV": 0.17, "percent_of_their_mean": 18}, "zero-point_change_eV": -0.04, "rates": {"100 °C": {"prefactor_THz": 58.0, "log10_of_the_rate_per_second": {"r²SCAN": 2.1, "HSE06": 1.7, "DD-PBE0": 1.5, "HISS": -0.2, "HSE06, relaxed": 1.4}, "range_in_decades": 2.3}, "250 °C": {"prefactor_THz": 52.0, "log10_of_the_rate_per_second": {"r²SCAN": 5.4, "HSE06": 5.1, "DD-PBE0": 5.0, "HISS": 3.8, "HSE06, relaxed": 4.9}, "range_in_decades": 1.6}, "400 °C": {"prefactor_THz": 49.0, "log10_of_the_rate_per_second": {"r²SCAN": 7.2, "HSE06": 7.0, "DD-PBE0": 6.9, "HISS": 6.0, "HSE06, relaxed": 6.8}, "range_in_decades": 1.3}}}]}, {"charge": "0", "start": {"vacant_O_site_in_the_perfect_film": {"its_metals_(and_how_many_O_each_has)": "Zn at 1.96 Å (4 O), Zn at 2.06 Å (5 O), In at 2.08 Å (5 O), Zn at 2.14 Å (4 O)", "Bader_charge_e": -1.26, "electron's_potential_energy_over_the_mean_at_O_eV": 0.15}, "trapped_electrons": {"of_the_highest_filled_level": "In with 2 O has 26% (and gains 0.87 e), Zn with 3 O has 11% (and gains 0.20 e)", "closest_of_those_metals": "In–Zn at 2.85 Å, against 3.55 in the perfect film"}}, "search": "11 relaxations at neighbouring places, 11 NEBs and 10 saddles", "ionising": "It can give electrons to the conduction band. In r²SCAN the lowest such way found has its top 0.43 eV over the start. That is only an upper bound, and has no rate, since the band lies well over its true edge at this k-point. That way is lower than any hop that was found at this charge, so in r²SCAN it would probably ionise first.", "hops": [{"hop": "the vacancy moves", "saddles_on_the_way": 1, "film's_change": {"furthest_move": "O by 1.67 Å", "move_over_0.5_Å": "2 O and 2 In", "bonds_broken": "3 In–O", "bonds_made": "3 In–O and 2 Zn–O"}, "saddle": {"its_unstable_mode_moves_most": "O", "moving_O's_metals": "Zn at 1.84 Å (4 O), Zn at 1.94 Å (4 O), Zn at 1.97 Å (5 O)", "atoms_within_3.5_Å_of_the_moving_O_xyz": "O 0.00 0.00 0.00; Zn -0.14 -0.45 1.78; Zn -0.27 1.92 0.14; Zn 0.67 -1.27 -1.36; O -0.91 -0.59 -2.56; O 1.04 2.33 -1.38; Zn -0.91 1.35 -2.45; Zn -2.41 -1.03 -1.39; O -1.86 2.18 -0.99; O 1.50 -2.73 -0.32; O 1.52 0.36 2.83; O 0.29 -2.25 2.32; O 2.44 -0.60 -2.15; O -0.27 2.79 1.87; O -1.41 0.20 3.16; In 3.04 0.90 1.49", "imaginary_wavenumber_cm⁻¹": 85}, "end": {"trapped_electrons": {"of_the_highest_filled_level": "In with 4 O has 17% (and gains 0.47 e)"}, "metals_about_the_emptied_site": "InZn3"}, "end_over_the_start_eV": {"r²SCAN": 0.25, "HSE06": 0.4, "DD-PBE0": 0.49, "HISS": 0.79, "HSE06, relaxed": 0.27}, "barrier_eV": {"r²SCAN": 0.44, "HSE06": 0.4, "HSE06, relaxed": 0.38}, "barrier's_range_across_methods": {"eV": 0.09, "percent_of_their_mean": 22}, "zero-point_change_eV": 0.01, "rates": {"100 °C": {"prefactor_THz": 6.1, "log10_of_the_rate_per_second": {"HSE06": 7.4, "DD-PBE0": 7.1, "HISS": 6.5, "HSE06, relaxed": 7.7}, "range_in_decades": 1.3}, "250 °C": {"prefactor_THz": 6.8, "log10_of_the_rate_per_second": {"HSE06": 9.0, "DD-PBE0": 8.7, "HISS": 8.3, "HSE06, relaxed": 9.2}, "range_in_decades": 0.9}, "400 °C": {"prefactor_THz": 7.0, "log10_of_the_rate_per_second": {"HSE06": 9.8, "DD-PBE0": 9.7, "HISS": 9.3, "HSE06, relaxed": 10.0}, "range_in_decades": 0.7}}, "notes": ["At the saddle, in r²SCAN, the highest filled level lies over the conduction edge or within 0.3 eV of it, so in a larger cell the band may take its electrons.", "At the end, in r²SCAN, HSE06 and HISS, the highest filled level lies over the conduction edge or within 0.3 eV of it, so in a larger cell the band may take its electrons.", "In HSE06, DD-PBE0 and HISS there is little or no barrier back, so the end wouldn't last."]}]}], "note_on_the_runs": "A run of rough relaxations has up to four, with the time of all and the steps of the longest.", "run_times": ["rough r²SCAN relaxations of a search, in our DFT code, 6 runs (167 atoms): 176 to 405 s each on 8 vCPUs (AMD EPYC).", "rough r²SCAN bands, with their saddles and descents, in our DFT code, 30 runs (167 atoms): 121 to 864 s each on 8 vCPUs (AMD EPYC).", "r²SCAN saddle search and single point, in our DFT code, 4 runs (167 atoms): 198 to 245 s each on 8 vCPUs (AMD EPYC).", "single points in HSE06, DD-PBE0, HISS, with the search for lower states, in our DFT code (167 atoms): 43 s on one H100.", "HSE06 saddle search and single point, in our DFT code, 4 runs (167 atoms): 27 to 46 s each on one H200.", "r²SCAN relaxation and single point, in our DFT code, 5 runs (167 atoms): 169 to 444 s each on 8 vCPUs (AMD EPYC, Intel Xeon).", "single points in HSE06, DD-PBE0, HISS, with the search for lower states, in our DFT code, 7 runs (167 atoms): 37 to 91 s each on one H200.", "HSE06 relaxation and single point, in our DFT code, 4 runs (167 atoms): 20 to 25 s each on one H200.", "the whole cell's rough r²SCAN force constants, by finite differences, in our DFT code, 6 runs (167 atoms): 150 to 190 s each on one H200."]}